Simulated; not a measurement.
{"material": "Pmc2₁ AlInN₂(010) [wurtzite (10-10)] on Ia-3 Lu₂O₃(100)", "family": "junctions of semiconductors and insulators", "design": {"substrate": "Lu2O3", "film": "AlInN2", "fit": 1}, "method": "One abrupt interface between two stoichiometric slabs in vacuum, at 0 K, with the film strained to the substrate. Indices are on the axes of each space group's standard setting. Each crystal was relaxed beforehand in r²SCAN+rVV10 in VASP. The learned potential PET-MAD ranked its faces and endings, and with D3 chose the arrangement, and but for magnetic metals and some other magnets set the film's thinning and inner displacements and each slab's far face, which DFT holds as they are. r²SCAN+rVV10 in our DFT code (PAW, 480 eV, dipole correction) relaxed up to 6 Å on each side of the interface, and the same atoms of each slab alone, for up to three pairs of endings. The values are those of the pair with the highest work of separation less the cost of its two cuts, which is the potential's less what the bare slabs gain in DFT. Band edges are those of the unstrained bulk crystals in HSE06, plus any spin–orbit shift from r²SCAN in VASP, lined up by the atoms' potentials in each slab's middle, and followed to the interface along any field there.", "check_against_measurements": {"summary": "The valence offsets were compared with published measurements on 103 pairs, whatever face was measured, and the conduction offsets on 40, many of them derived from measured gaps. They were 0.91 and 0.93 eV off (root mean square). Half of the valence offsets were within 0.38 eV, but 19 missed by over 1 eV, and the worst by 3.9 eV. Sorted afterwards, those with a face that is said to be made neutral by a partly filled plane, or with a warning of a field, did no better than predicting no change, and those with a gap of over 6 eV were about 1.2 eV off. The work and the dipole are unchecked. About a fifth of the library was added after this comparison: most of its magnets, ordered alloys and semimetals, every crystal of over 24 atoms, and those with Pr, Nd or a noble gas.", "properties": {"valence offset": {"bar": "missed, with a mean error in a change of 0.92 eV, against a bar of 0.35 and 1.76 for predicting no change", "least_change_taken_as_resolved": "0.95 eV"}, "conduction offset": {"bar": "missed, with a mean error in a change of 0.70 eV, against a bar of 0.35 and 1.42 for predicting no change", "least_change_taken_as_resolved": "0.95 eV"}}}, "warnings": ["Under this face, AlInN₂'s ordered cell has planes with unlike shares of In and Al, where a random alloy's are alike. So its bare levels and the values belong to this ordering and ending, and needn't be the alloy's.", "The 4f electrons of Lu are held in the core, as for a trivalent atom, by pslibrary's PAW files with an added f projector that was set by agreement with VASP.", "Only those faces of Lu₂O₃ that have small cells were tried, so it may have one of lower energy.", "AlInN₂ is a small ordered cell, which stands for a crystal whose mixed atoms are usually disordered. Its gap and band edges may differ from a random one's by a few tenths of an eV.", "Nothing tests how far the two crystals would react in time, or whether this interface could be grown. Other faces, endings or oxygen contents can give very different values."], "caution": "Some of these results are doubtful; see the notes after them.", "substrate": {"formula": "Lu2O3", "space_group": "Ia-3", "face": "(100)", "cells_in_the_ending": 1, "outer_planes_before_relaxing": "O, Lu₂ at 1.2 Å, Lu₂ at 1.6 Å, O₇ at 2.4 Å (the cut goes through a plane of O₈, and leaves it partly filled, with O)", "on_the_relaxed_bare_face": "each element's outermost atom lies at a depth of 0.0 Å for O and 1.2 Å for Lu", "hse06_gap_eV": 5.72, "r2scan_rvv10_gap_without_spin_orbit_coupling_eV": 4.64, "spin_orbit_coupling_included": true, "bare_ionisation_energy_eV": 5.88, "bare_electron_affinity_eV": 0.16}, "film": {"formula": "AlInN2", "space_group": "Pmc2_1", "face": "(010)", "cells_in_the_ending": 1, "outer_planes_before_relaxing": "InN, AlN at 1.0 Å, AlN at 2.7 Å", "on_the_relaxed_bare_face": "each element's outermost atom lies at a depth of 0.0 Å for N, 0.1 Å for In and 0.8 Å for Al", "note": "The lattice lengths are the unstrained crystal's, and the bare levels the strained film's.", "hse06_gap_eV": 2.51, "r2scan_rvv10_gap_without_spin_orbit_coupling_eV": 1.75, "spin_orbit_coupling_included": true, "bare_ionisation_energy_eV": 5.82, "bare_electron_affinity_eV": 3.31}, "fit": "6 cells of AlInN₂(010) on 1 of Lu₂O₃(100), with [001] along [001], in 104.8 Å² and 352 atoms; the film is strained by +3.8% and −4.6% in the plane and +0.4% along its normal", "values": {"valence_offset_eV": 1.04, "conduction_offset_eV": -2.17, "work_of_separation_J_per_m2": 1.64, "shortest_distance_across_A": 2.07, "interface_dipole_eV": 0.98, "alignment": "straddling (type I), with the lower conduction edge in AlInN₂ and the higher valence edge in AlInN₂"}, "standard_errors": {}, "definitions": {"valence_offset_eV": "The film's valence edge less the substrate's.", "conduction_offset_eV": "The film's conduction edge less the substrate's.", "work_of_separation_J_per_m2": "The energy to part the interface into two relaxed slabs, with the film still strained.", "shortest_distance_across_A": "The shortest distance between an atom of the substrate and one of the film.", "interface_dipole_eV": "How far joining raises the film's levels against the substrate's, from where a common vacuum level puts them."}, "search": ["the learned potential PET-MAD, with D3's dispersion, relaxed 48 placings of 2 pairs of endings, and has a work of separation of 1.69 J/m² for this one", "Lu₂O₃ ends, before relaxing and in one cell of its face, in O, Lu₂ at 1.2 Å, Lu₂ at 1.6 Å, O₇ at 2.4 Å (the cut goes through a plane of O₈, and leaves it partly filled, with O)", "AlInN₂ ends, before relaxing and in one cell of its face, in InN, AlN at 1.0 Å, AlN at 2.7 Å", "AlInN₂'s indices are on its ordered cell's axes, and its (010) is the (10-10) face of its parent wurtzite"], "other_endings": ["in the same DFT with Lu₂O₃ ending in O₂, Lu₂ at 1.2 Å, Lu₂ at 1.6 Å, O₆ at 2.4 Å (the cut goes through a plane of O₈, and leaves it partly filled, with O₂), which ranks 0.43 J/m² behind: valence offset +1.99 eV, conduction offset −1.22 eV, dipole +0.00 eV and work of separation 1.14 J/m², with a bare ionisation energy of 7.80 eV for Lu₂O₃ and In–O nearest across (its joined cell's furthest atom, of O, moved 0.97 Å; less sure, for states deep in a bare slab's gap)"], "bonding": "shortest distance across 2.07 Å (In–O, the film's atom first); contacts within 1.17 times their covalent radii and 0.7 Å of both atoms' shortest: In–O 2.9 per nm² at 2.07–2.25 Å, N–Lu 3.8 per nm² at 2.21–2.32 Å, In–Lu 1.0 per nm² at 2.99 Å", "structure": {"cell_A": [[10.239, 0.0, 0.0], [0.0, 10.239, 0.0], [0.0, 0.0, 57.6]], "symbols": "O Lu Lu Lu Lu O O O O O O O O O O O Lu Lu Lu Lu Lu Lu Lu Lu O O O O O O O O O O O O Lu Lu Lu Lu Lu Lu Lu Lu O O O O O O O O O O O O Lu Lu Lu Lu Lu Lu Lu Lu O O O O O O O O O O O O Lu Lu Lu Lu Lu Lu Lu Lu O O O O O O O O O O O O Lu Lu Lu Lu Lu Lu Lu Lu O O O O O O O O O O O O Lu Lu Lu Lu Lu Lu Lu Lu O O O O O O O O O O O O Lu Lu Lu Lu Lu Lu Lu Lu O O O O O O O O O O O Lu Lu Lu Lu O In N Al N N Al N In In N Al N N Al N In In N Al N N Al N In In N Al N N Al N In In N Al N N Al N In In N Al N N Al N In In N Al N N Al N In In N Al N N Al N In In N Al N N Al N In In N Al N N Al N In In N Al N N Al N In In N Al N N Al N In In N Al N N Al N In In N Al N N Al N In In N Al N N Al N In In N Al N N Al N In In N Al N N Al N In In N Al N N Al N In In N Al N N Al N In In N Al N N Al N In In N Al N N Al N In In N Al N N Al N In In N Al N N Al N In In N Al N N Al N In", "substrate_atoms": 160, "positions_from_the_learned_potential_A": [[8.64, 6.4, 6.74], [4.77, 7.44, 7.95], [9.75, 7.62, 7.95], [2.53, 0.13, 8.29], [7.92, 5.1, 8.2], [1.36, 8.55, 8.68], [9.25, 3.62, 8.96], [6.37, 6.76, 8.9], [3.85, 1.58, 8.92], [3.63, 6.19, 9.01], [8.79, 9.01, 9.03], [6.96, 0.85, 9.17], [6.46, 4.0, 9.39], [1.24, 1.13, 9.48], [9.1, 6.34, 9.52], [4.07, 9.03, 9.04], [7.63, 7.8, 10.39], [7.76, 2.46, 10.13], [2.67, 2.43, 10.44], [2.55, 7.62, 10.35], [5.29, 0.43, 10.17], [10.12, 4.73, 10.5], [10.18, 9.93, 10.35], [5.22, 5.33, 10.36], [9.19, 1.22, 11.44], [4.03, 3.87, 11.41], [6.14, 9.03, 11.4], [1.13, 6.34, 11.35], [3.58, 1.1, 11.74], [1.57, 9.1, 11.66], [6.69, 6.24, 11.72], [8.69, 4.01, 11.78], [3.88, 6.68, 11.82], [6.37, 1.62, 11.81], [8.98, 8.69, 11.87], [1.26, 3.55, 11.73], [2.58, 5.12, 12.61], [7.64, 0.05, 12.6], [9.9, 2.55, 12.96], [0.33, 7.69, 12.95], [5.44, 7.68, 12.94], [4.82, 2.54, 12.95], [7.67, 5.12, 13.3], [2.56, 10.23, 13.28], [6.35, 3.56, 14.09], [3.89, 8.68, 14.09], [1.23, 1.56, 14.09], [9.01, 6.68, 14.09], [6.68, 9.13, 14.21], [8.68, 1.11, 14.21], [3.56, 4.01, 14.21], [1.56, 6.23, 14.21], [1.11, 9.01, 14.54], [6.23, 6.35, 14.54], [4.01, 1.23, 14.54], [9.13, 3.89, 14.54], [2.56, 2.56, 15.54], [2.56, 7.68, 15.54], [7.68, 7.68, 15.54], [7.68, 2.56, 15.54], [0.0, 5.46, 15.54], [5.12, 9.9, 15.54], [5.12, 4.78, 15.54], [0.0, 0.34, 15.54], [4.01, 6.35, 16.53], [9.13, 9.01, 16.53], [1.11, 3.89, 16.53], [6.23, 1.23, 16.53], [8.68, 6.23, 16.87], [6.68, 4.01, 16.87], [1.56, 1.11, 16.87], [3.56, 9.13, 16.87], [9.01, 1.56, 16.99], [1.23, 6.68, 16.99], [3.89, 3.56, 16.99], [6.35, 8.68, 16.99], [7.68, 0.0, 17.76], [2.56, 5.12, 17.76], [4.78, 7.68, 18.1], [5.46, 2.56, 18.1], [0.34, 2.56, 18.1], [9.9, 7.68, 18.1], [2.56, 0.0, 18.44], [7.68, 5.12, 18.44], [1.23, 8.68, 19.21], [9.01, 3.56, 19.21], [6.35, 6.68, 19.21], [3.89, 1.56, 19.21], [1.56, 4.01, 19.33], [3.56, 6.23, 19.33], [8.68, 9.13, 19.33], [6.68, 1.11, 19.33], [6.23, 3.89, 19.66], [1.11, 1.23, 19.66], [9.13, 6.35, 19.66], [4.01, 9.01, 19.66], [7.68, 7.68, 20.66], [7.68, 2.56, 20.66], [2.56, 2.56, 20.66], [2.56, 7.68, 20.66], [5.12, 0.34, 20.66], [0.0, 4.78, 20.66], [0.0, 9.9, 20.66], [5.12, 5.46, 20.66], [9.13, 1.23, 21.65], [4.01, 3.89, 21.65], [6.23, 9.01, 21.65], [1.11, 6.35, 21.65], [3.56, 1.11, 21.99], [1.56, 9.13, 21.99], [6.68, 6.23, 21.99], [8.68, 4.01, 21.99], [3.89, 6.68, 22.11], [6.35, 1.56, 22.11], [9.01, 8.68, 22.11], [1.23, 3.56, 22.11], [2.54, 5.12, 22.95], [7.68, 0.02, 22.88], [9.94, 2.55, 23.25], [0.35, 7.66, 23.28], [5.4, 7.74, 23.21], [4.79, 2.56, 23.23], [7.7, 5.15, 23.55], [2.56, 10.22, 23.57], [6.38, 3.6, 24.24], [3.85, 8.64, 24.45], [1.29, 1.56, 24.33], [8.99, 6.69, 24.49], [6.63, 9.2, 24.44], [8.69, 1.1, 24.5], [3.6, 3.98, 24.52], [1.54, 6.23, 24.49], [1.06, 9.02, 24.8], [6.21, 6.43, 24.72], [4.08, 1.18, 24.77], [9.15, 3.88, 24.8], [2.66, 2.4, 25.86], [2.48, 7.78, 26.04], [7.58, 7.85, 25.72], [7.68, 2.61, 25.73], [10.19, 5.47, 25.91], [4.96, 9.83, 25.96], [5.09, 5.0, 25.7], [10.2, 0.26, 25.87], [3.77, 6.17, 26.87], [8.94, 9.08, 26.88], [1.34, 3.92, 26.56], [6.12, 1.27, 26.94], [6.65, 4.18, 26.88], [1.39, 1.2, 27.07], [3.48, 9.21, 27.4], [8.83, 1.65, 27.44], [1.04, 6.79, 27.21], [3.74, 3.23, 27.93], [6.27, 8.62, 27.12], [7.44, 10.09, 27.96], [2.23, 5.28, 27.93], [5.8, 2.91, 28.19], [0.31, 2.71, 28.01], [9.55, 4.71, 28.01], [6.23, 5.67, 50.79], [4.16, 5.67, 50.86], [3.76, 3.96, 50.09], [1.91, 3.96, 49.89], [4.45, 3.97, 48.31], [6.3, 3.97, 48.14], [1.63, 5.67, 47.34], [3.8, 5.67, 47.24], [6.35, 5.67, 45.21], [4.18, 5.67, 45.11], [3.74, 3.97, 44.27], [1.88, 3.97, 44.14], [4.44, 3.97, 42.54], [6.3, 3.97, 42.41], [1.62, 5.67, 41.57], [3.78, 5.68, 41.46], [6.35, 5.67, 39.43], [4.18, 5.67, 39.32], [3.74, 3.97, 38.48], [1.88, 3.97, 38.35], [4.44, 3.97, 36.76], [6.3, 3.97, 36.63], [1.62, 5.67, 35.79], [3.78, 5.68, 35.68], [6.33, 5.72, 33.66], [4.18, 5.71, 33.48], [3.72, 3.94, 32.76], [1.87, 3.96, 32.65], [4.45, 3.83, 31.04], [6.3, 3.96, 31.0], [1.91, 5.61, 30.09], [4.12, 5.73, 30.24], [1.11, 5.67, 50.79], [9.28, 5.67, 50.86], [8.88, 3.96, 50.09], [7.03, 3.96, 49.89], [9.57, 3.97, 48.31], [1.18, 3.97, 48.14], [6.75, 5.67, 47.34], [8.92, 5.67, 47.24], [1.23, 5.67, 45.21], [9.3, 5.67, 45.11], [8.86, 3.97, 44.27], [7.0, 3.97, 44.14], [9.56, 3.97, 42.54], [1.18, 3.97, 42.41], [6.74, 5.67, 41.57], [8.9, 5.68, 41.46], [1.23, 5.67, 39.43], [9.3, 5.67, 39.32], [8.86, 3.97, 38.48], [7.0, 3.97, 38.35], [9.56, 3.97, 36.76], [1.18, 3.97, 36.63], [6.74, 5.67, 35.79], [8.9, 5.68, 35.68], [1.26, 5.7, 33.68], [9.33, 5.69, 33.59], [8.87, 4.02, 32.81], [7.02, 3.96, 32.69], [9.54, 4.07, 31.05], [1.18, 4.03, 30.93], [6.57, 5.64, 30.1], [8.71, 5.56, 29.7], [6.23, 2.26, 50.79], [4.16, 2.26, 50.86], [3.76, 0.55, 50.09], [1.91, 0.55, 49.89], [4.45, 0.55, 48.31], [6.3, 0.55, 48.14], [1.63, 2.26, 47.34], [3.8, 2.26, 47.24], [6.35, 2.26, 45.21], [4.18, 2.26, 45.11], [3.74, 0.55, 44.27], [1.88, 0.56, 44.14], [4.44, 0.56, 42.54], [6.3, 0.55, 42.41], [1.62, 2.26, 41.57], [3.78, 2.26, 41.46], [6.35, 2.26, 39.43], [4.18, 2.26, 39.32], [3.74, 0.55, 38.48], [1.88, 0.56, 38.35], [4.44, 0.56, 36.76], [6.3, 0.55, 36.63], [1.62, 2.26, 35.79], [3.78, 2.26, 35.68], [6.33, 2.24, 33.69], [4.18, 2.23, 33.54], [3.75, 0.54, 32.64], [1.9, 0.57, 32.58], [4.36, 0.51, 30.77], [6.27, 0.51, 30.84], [1.38, 2.33, 30.02], [3.47, 2.28, 29.95], [1.11, 2.26, 50.79], [9.28, 2.26, 50.86], [8.88, 0.55, 50.09], [7.03, 0.55, 49.89], [9.57, 0.55, 48.31], [1.18, 0.55, 48.14], [6.75, 2.26, 47.34], [8.92, 2.26, 47.24], [1.23, 2.26, 45.21], [9.3, 2.26, 45.11], [8.86, 0.55, 44.27], [7.0, 0.56, 44.14], [9.56, 0.56, 42.54], [1.18, 0.55, 42.41], [6.74, 2.26, 41.57], [8.9, 2.26, 41.46], [1.23, 2.26, 39.43], [9.3, 2.26, 39.32], [8.86, 0.55, 38.48], [7.0, 0.56, 38.35], [9.56, 0.56, 36.76], [1.18, 0.55, 36.63], [6.74, 2.26, 35.79], [8.9, 2.26, 35.68], [1.21, 2.23, 33.68], [9.28, 2.24, 33.55], [8.81, 0.49, 32.8], [6.95, 0.55, 32.59], [9.56, 0.52, 31.11], [1.15, 0.56, 30.88], [6.71, 2.26, 30.08], [8.76, 2.26, 30.42], [6.23, 9.08, 50.79], [4.16, 9.08, 50.86], [3.76, 7.38, 50.09], [1.91, 7.38, 49.89], [4.45, 7.38, 48.31], [6.3, 7.38, 48.14], [1.63, 9.09, 47.34], [3.8, 9.08, 47.24], [6.35, 9.09, 45.21], [4.18, 9.08, 45.11], [3.74, 7.38, 44.27], [1.88, 7.38, 44.14], [4.44, 7.39, 42.54], [6.3, 7.38, 42.41], [1.62, 9.08, 41.57], [3.78, 9.09, 41.46], [6.35, 9.09, 39.43], [4.18, 9.08, 39.32], [3.74, 7.38, 38.48], [1.88, 7.38, 38.35], [4.44, 7.39, 36.76], [6.3, 7.38, 36.63], [1.62, 9.08, 35.79], [3.78, 9.09, 35.68], [6.35, 9.06, 33.67], [4.19, 9.12, 33.53], [3.75, 7.49, 32.66], [1.9, 7.39, 32.58], [4.48, 7.66, 30.88], [6.38, 7.52, 30.75], [1.4, 9.06, 30.09], [3.49, 9.11, 29.5], [1.11, 9.08, 50.79], [9.28, 9.08, 50.86], [8.88, 7.38, 50.09], [7.03, 7.38, 49.89], [9.57, 7.38, 48.31], [1.18, 7.38, 48.14], [6.75, 9.09, 47.34], [8.92, 9.08, 47.24], [1.23, 9.09, 45.21], [9.3, 9.08, 45.11], [8.86, 7.38, 44.27], [7.0, 7.38, 44.14], [9.56, 7.39, 42.54], [1.18, 7.38, 42.41], [6.74, 9.08, 41.57], [8.9, 9.09, 41.46], [1.23, 9.09, 39.43], [9.3, 9.08, 39.32], [8.86, 7.38, 38.48], [7.0, 7.38, 38.35], [9.56, 7.39, 36.76], [1.18, 7.38, 36.63], [6.74, 9.08, 35.79], [8.9, 9.09, 35.68], [1.23, 9.09, 33.64], [9.3, 9.03, 33.54], [8.86, 7.31, 32.67], [7.0, 7.4, 32.53], [9.59, 7.13, 30.92], [1.24, 7.27, 30.82], [7.04, 9.19, 29.98], [9.3, 8.97, 30.01]], "relaxed_positions_A": [[8.64, 6.4, 6.74], [4.77, 7.44, 7.95], [9.75, 7.62, 7.95], [2.53, 0.13, 8.29], [7.92, 5.1, 8.2], [1.36, 8.55, 8.68], [9.25, 3.62, 8.96], [6.37, 6.76, 8.9], [3.85, 1.58, 8.92], [3.63, 6.19, 9.01], [8.79, 9.01, 9.03], [6.96, 0.85, 9.17], [6.46, 4.0, 9.39], [1.24, 1.13, 9.48], [9.1, 6.34, 9.52], [4.07, 9.03, 9.04], [7.63, 7.8, 10.39], [7.76, 2.46, 10.13], [2.67, 2.43, 10.44], [2.55, 7.62, 10.35], [5.29, 0.43, 10.17], [10.12, 4.73, 10.5], [10.18, 9.93, 10.35], [5.22, 5.33, 10.36], [9.19, 1.22, 11.44], [4.03, 3.87, 11.41], [6.14, 9.03, 11.4], [1.13, 6.34, 11.35], [3.58, 1.1, 11.74], [1.57, 9.1, 11.66], [6.69, 6.24, 11.72], [8.69, 4.01, 11.78], [3.88, 6.68, 11.82], [6.37, 1.62, 11.81], [8.98, 8.69, 11.87], [1.26, 3.55, 11.73], [2.58, 5.12, 12.61], [7.64, 0.05, 12.6], [9.9, 2.55, 12.96], [0.33, 7.69, 12.95], [5.44, 7.68, 12.94], [4.82, 2.54, 12.95], [7.67, 5.12, 13.3], [2.56, 10.23, 13.28], [6.35, 3.56, 14.09], [3.89, 8.68, 14.09], [1.23, 1.56, 14.09], [9.01, 6.68, 14.09], [6.68, 9.13, 14.21], [8.68, 1.11, 14.21], [3.56, 4.01, 14.21], [1.56, 6.23, 14.21], [1.11, 9.01, 14.54], [6.23, 6.35, 14.54], [4.01, 1.23, 14.54], [9.13, 3.89, 14.54], [2.56, 2.56, 15.54], [2.56, 7.68, 15.54], [7.68, 7.68, 15.54], [7.68, 2.56, 15.54], [0.0, 5.46, 15.54], [5.12, 9.9, 15.54], [5.12, 4.78, 15.54], [0.0, 0.34, 15.54], [4.01, 6.35, 16.53], [9.13, 9.01, 16.53], [1.11, 3.89, 16.53], [6.23, 1.23, 16.53], [8.68, 6.23, 16.87], [6.68, 4.01, 16.87], [1.56, 1.11, 16.87], [3.56, 9.13, 16.87], [9.01, 1.56, 16.99], [1.23, 6.68, 16.99], [3.89, 3.56, 16.99], [6.35, 8.68, 16.99], [7.68, 0.0, 17.76], [2.56, 5.12, 17.76], [4.78, 7.68, 18.1], [5.46, 2.56, 18.1], [0.34, 2.56, 18.1], [9.9, 7.68, 18.1], [2.56, 0.0, 18.44], [7.68, 5.12, 18.44], [1.23, 8.68, 19.21], [9.01, 3.56, 19.21], [6.35, 6.68, 19.21], [3.89, 1.56, 19.21], [1.56, 4.01, 19.33], [3.56, 6.23, 19.33], [8.68, 9.13, 19.33], [6.68, 1.11, 19.33], [6.23, 3.89, 19.66], [1.11, 1.23, 19.66], [9.13, 6.35, 19.66], [4.01, 9.01, 19.66], [7.68, 7.68, 20.66], [7.68, 2.56, 20.66], [2.56, 2.56, 20.66], [2.56, 7.68, 20.66], [5.12, 0.34, 20.66], [0.0, 4.78, 20.66], [0.0, 9.9, 20.66], [5.12, 5.46, 20.66], [9.13, 1.23, 21.65], [4.01, 3.89, 21.65], [6.23, 9.01, 21.65], [1.11, 6.35, 21.65], [3.56, 1.11, 21.99], [1.56, 9.13, 21.99], [6.68, 6.23, 21.99], [8.68, 4.01, 21.99], [3.89, 6.68, 22.11], [6.35, 1.56, 22.11], [9.01, 8.68, 22.11], [1.23, 3.56, 22.11], [2.55, 5.12, 22.92], [7.68, 0.02, 22.86], [9.93, 2.55, 23.22], [0.35, 7.67, 23.25], [5.41, 7.73, 23.18], [4.78, 2.56, 23.2], [7.7, 5.14, 23.53], [2.56, 10.22, 23.55], [6.37, 3.61, 24.23], [3.86, 8.65, 24.4], [1.26, 1.53, 24.3], [9.0, 6.69, 24.47], [6.64, 9.19, 24.4], [8.68, 1.1, 24.48], [3.6, 3.98, 24.49], [1.55, 6.25, 24.44], [1.08, 9.02, 24.78], [6.23, 6.43, 24.71], [4.05, 1.19, 24.73], [9.13, 3.88, 24.76], [2.63, 2.41, 25.78], [2.5, 7.75, 25.95], [7.58, 7.87, 25.69], [7.68, 2.62, 25.69], [10.22, 5.47, 25.83], [4.98, 9.84, 25.88], [5.11, 4.99, 25.66], [10.21, 0.25, 25.82], [3.79, 6.16, 26.82], [8.94, 9.09, 26.87], [1.33, 3.93, 26.47], [6.13, 1.28, 26.83], [6.62, 4.15, 26.85], [1.37, 1.23, 27.0], [3.48, 9.21, 27.29], [8.82, 1.68, 27.42], [1.08, 6.77, 27.12], [3.72, 3.2, 27.83], [6.27, 8.66, 27.05], [7.43, 10.13, 27.88], [2.25, 5.26, 27.83], [5.77, 2.88, 28.11], [0.32, 2.73, 27.92], [9.55, 4.72, 27.91], [6.22, 5.67, 50.71], [4.16, 5.67, 50.78], [3.76, 3.97, 50.01], [1.9, 3.97, 49.81], [4.45, 3.97, 48.23], [6.3, 3.97, 48.06], [1.63, 5.67, 47.26], [3.79, 5.67, 47.17], [6.34, 5.68, 45.13], [4.18, 5.67, 45.03], [3.73, 3.97, 44.19], [1.88, 3.97, 44.06], [4.44, 3.98, 42.46], [6.29, 3.97, 42.33], [1.62, 5.67, 41.49], [3.78, 5.68, 41.39], [6.34, 5.68, 39.35], [4.18, 5.67, 39.24], [3.73, 3.97, 38.4], [1.88, 3.97, 38.27], [4.44, 3.98, 36.68], [6.29, 3.97, 36.55], [1.62, 5.67, 35.71], [3.78, 5.68, 35.6], [6.34, 5.72, 33.56], [4.18, 5.72, 33.41], [3.72, 3.95, 32.66], [1.87, 3.96, 32.56], [4.46, 3.84, 30.95], [6.31, 3.96, 30.9], [1.94, 5.61, 30.0], [4.16, 5.74, 30.1], [1.1, 5.67, 50.71], [9.28, 5.67, 50.78], [8.88, 3.97, 50.01], [7.02, 3.97, 49.81], [9.57, 3.97, 48.23], [1.18, 3.97, 48.06], [6.75, 5.67, 47.26], [8.91, 5.67, 47.17], [1.22, 5.68, 45.13], [9.3, 5.67, 45.03], [8.85, 3.97, 44.19], [7.0, 3.97, 44.06], [9.56, 3.98, 42.46], [1.17, 3.97, 42.33], [6.74, 5.67, 41.49], [8.9, 5.68, 41.39], [1.22, 5.68, 39.35], [9.3, 5.67, 39.24], [8.85, 3.97, 38.4], [7.0, 3.97, 38.27], [9.56, 3.98, 36.68], [1.17, 3.97, 36.55], [6.74, 5.67, 35.71], [8.9, 5.68, 35.6], [1.26, 5.71, 33.58], [9.32, 5.69, 33.5], [8.87, 4.01, 32.7], [7.02, 3.96, 32.59], [9.53, 4.06, 30.95], [1.17, 4.05, 30.84], [6.57, 5.66, 30.01], [8.72, 5.57, 29.6], [6.22, 2.26, 50.71], [4.16, 2.26, 50.78], [3.76, 0.55, 50.01], [1.9, 0.55, 49.81], [4.45, 0.55, 48.23], [6.3, 0.56, 48.06], [1.63, 2.26, 47.26], [3.79, 2.26, 47.17], [6.34, 2.26, 45.13], [4.18, 2.26, 45.03], [3.73, 0.55, 44.19], [1.88, 0.56, 44.06], [4.44, 0.56, 42.46], [6.29, 0.56, 42.33], [1.62, 2.26, 41.49], [3.78, 2.26, 41.39], [6.34, 2.26, 39.35], [4.18, 2.26, 39.24], [3.73, 0.55, 38.4], [1.88, 0.56, 38.27], [4.44, 0.56, 36.68], [6.29, 0.56, 36.55], [1.62, 2.26, 35.71], [3.78, 2.26, 35.6], [6.32, 2.25, 33.6], [4.17, 2.24, 33.45], [3.75, 0.54, 32.54], [1.9, 0.57, 32.48], [4.36, 0.51, 30.68], [6.27, 0.51, 30.75], [1.37, 2.34, 29.95], [3.45, 2.29, 29.87], [1.1, 2.26, 50.71], [9.28, 2.26, 50.78], [8.88, 0.55, 50.01], [7.02, 0.55, 49.81], [9.57, 0.55, 48.23], [1.18, 0.56, 48.06], [6.75, 2.26, 47.26], [8.91, 2.26, 47.17], [1.22, 2.26, 45.13], [9.3, 2.26, 45.03], [8.85, 0.55, 44.19], [7.0, 0.56, 44.06], [9.56, 0.56, 42.46], [1.17, 0.56, 42.33], [6.74, 2.26, 41.49], [8.9, 2.26, 41.39], [1.22, 2.26, 39.35], [9.3, 2.26, 39.24], [8.85, 0.55, 38.4], [7.0, 0.56, 38.27], [9.56, 0.56, 36.68], [1.17, 0.56, 36.55], [6.74, 2.26, 35.71], [8.9, 2.26, 35.6], [1.21, 2.24, 33.58], [9.28, 2.24, 33.47], [8.81, 0.49, 32.69], [6.95, 0.55, 32.51], [9.56, 0.53, 31.0], [1.15, 0.56, 30.78], [6.71, 2.25, 30.0], [8.76, 2.25, 30.26], [6.22, 9.09, 50.71], [4.16, 9.09, 50.78], [3.76, 7.38, 50.01], [1.9, 7.38, 49.81], [4.45, 7.38, 48.23], [6.3, 7.38, 48.06], [1.63, 9.09, 47.26], [3.79, 9.09, 47.17], [6.34, 9.09, 45.13], [4.18, 9.09, 45.03], [3.73, 7.38, 44.19], [1.88, 7.39, 44.06], [4.44, 7.39, 42.46], [6.29, 7.38, 42.33], [1.62, 9.09, 41.49], [3.78, 9.09, 41.39], [6.34, 9.09, 39.35], [4.18, 9.09, 39.24], [3.73, 7.38, 38.4], [1.88, 7.39, 38.27], [4.44, 7.39, 36.68], [6.29, 7.38, 36.55], [1.62, 9.09, 35.71], [3.78, 9.09, 35.6], [6.35, 9.06, 33.57], [4.19, 9.13, 33.45], [3.75, 7.49, 32.55], [1.9, 7.39, 32.48], [4.49, 7.67, 30.79], [6.39, 7.53, 30.65], [1.41, 9.07, 30.0], [3.5, 9.11, 29.39], [1.1, 9.09, 50.71], [9.28, 9.09, 50.78], [8.88, 7.38, 50.01], [7.02, 7.38, 49.81], [9.57, 7.38, 48.23], [1.18, 7.38, 48.06], [6.75, 9.09, 47.26], [8.91, 9.09, 47.17], [1.22, 9.09, 45.13], [9.3, 9.09, 45.03], [8.85, 7.38, 44.19], [7.0, 7.39, 44.06], [9.56, 7.39, 42.46], [1.17, 7.38, 42.33], [6.74, 9.09, 41.49], [8.9, 9.09, 41.39], [1.22, 9.09, 39.35], [9.3, 9.09, 39.24], [8.85, 7.38, 38.4], [7.0, 7.39, 38.27], [9.56, 7.39, 36.68], [1.17, 7.38, 36.55], [6.74, 9.09, 35.71], [8.9, 9.09, 35.6], [1.23, 9.09, 33.54], [9.3, 9.04, 33.45], [8.87, 7.32, 32.57], [7.01, 7.4, 32.45], [9.6, 7.13, 30.84], [1.25, 7.27, 30.71], [7.06, 9.2, 29.9], [9.31, 8.97, 29.89]], "largest_force_eV_per_A": 0.041}, "notes_on_the_results": {"known_limit": "Where our DFT code holds a lanthanide's 4f shell in the core, it uses pslibrary's PAW files with an added f projector. That projector was set by agreement with VASP, so a repeat in VASP isn't wholly independent. ", "warnings": ["Alone, the slab of Lu₂O₃ has states deep in its gap, as a face that isn't fully reconstructed does. Its bare levels, the dipole and the work may therefore be far from a real surface's, and so may the line-up where the crystals hardly bond.", "The joined cell has rearranged, moving an atom of O in Lu₂O₃ by 2.9 Å, and another search could end elsewhere."]}, "run_times": ["structure search with the learned potential PET-MAD and D3 (352 atoms): 1,062 s on 16 vCPUs (AMD EPYC).", "r²SCAN+rVV10 potentials and edges of a bulk crystal in our DFT code (40 atoms): 13 s on 16 vCPUs (AMD EPYC).", "HSE06 band edges of a bulk crystal in our DFT code (40 atoms): 102 s on 60 vCPUs (AMD EPYC).", "r²SCAN+rVV10 potentials and edges of a bulk crystal in our DFT code (8 atoms): 5 s on 16 vCPUs (AMD EPYC).", "HSE06 band edges of a bulk crystal in our DFT code (8 atoms): 9 s on 16 vCPUs (AMD EPYC).", "r²SCAN+rVV10 relaxation of a slab in our DFT code, 5 runs (160 to 352 atoms): 1,222 to 20,363 s each on 16 vCPUs (AMD EPYC, Intel Xeon).", "r²SCAN+rVV10 single point of a slab in our DFT code, 4 runs (160 to 352 atoms): 319 to 4,527 s each on 16 vCPUs (AMD EPYC, Intel Xeon).", "r²SCAN+rVV10 relaxation of a slab in our DFT code (192 atoms): 104 s on 16 vCPUs (AMD EPYC).", "r²SCAN+rVV10 single point of a slab in our DFT code (192 atoms): 55 s on 16 vCPUs (AMD EPYC)."]}